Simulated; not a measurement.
{"property": "nucleation of a metal on a surface: a small cluster, flat against heaped", "metal": "Sn", "atoms": 2, "substrate": "monolayer 1T-SnS₂", "series": ["Sn clusters on monolayer 1T-SnS₂, by the number of atoms", "Clusters of 2 atoms on monolayer 1T-SnS₂, by the metal", "Clusters of 2 Sn atoms, by the substrate"], "slab": "It's one free-standing layer. Its cell has 48 atoms.", "method": "Plane-wave PAW DFT, with a dipole correction, a 2×2 k-mesh and 0.03 eV of Gaussian smearing, from which the energies are extrapolated to none. r²SCAN+rVV10 (cutoff 450 eV) chose the structures. PBEsol (420 eV) and rev-vdW-DF2 (420 eV) relaxed those again wherever they give a value, with no wider search. Each of these has its own lattice constant. HSE06+D3(BJ) (420 eV) gives single points on r²SCAN+rVV10's structures. In the DFT code each final energy had a search for lower electronic states with collinear spins, which doesn't try every magnetic order. There is no spin–orbit, zero-point or thermal term, and no vibrations were calculated. The free atom is in each method's lowest state, which needn't be the real atom's.", "search": "The learned potentials PET-MAD-S v1.6.0 and PET-OMat-S v1.0.0 (with D3) and a third one relaxed 350 random, grown and altered starts, and any that split or came within 4.3 Å of its periodic image was dropped. r²SCAN+rVV10 at 450 eV on a 1×1 k-mesh shifted off Γ began to relax 14 of their low structures, and went on with 7, of which 3 had the full settings. A potential also chose some of the relaxations' steps, but every structure here ends on DFT's own forces (at most 0.06 eV/Å, or 0.08 in the other relaxed methods).", "definitions": "A cluster is heaped if an atom sits on top of others, or stands over 1.2 Å above one and clearly further from the slab, so an upright one counts. Any other is called flat, and can be tilted, puckered or even three-dimensional. Either may be a saddle. One under which a bond of the slab has parted counts apart, as reacted. Reactions, alloying and defects weren't searched for. But for their difference, the energies are of the lower of flat and heaped, and a positive binding is a gain.", "known_errors": "This method missed our own marks against measurements. In r²SCAN+rVV10, dimers' binding on metals had a median error of 47% (0.09 eV; always guessing the measured median gives 34%), too strong in 6 of 14, with the right sign in 10 of 11 changes over 0.1 eV. Lone atoms' binding, nearly all on metals, had a median error of 26% (0.53 eV; always guessing the measured median gives 15%), too strong in 21 of 26, with the right sign in 48 of 62 changes over 0.1 eV. Whether the flat cluster of six is the lower gave the observed wetting in 50 of 59 pairs, and wrongly said 'wets' in 9 and 'does not wet' in 0, while guessing that metals alone are wetted gets 50. No nitride, silica or passivated face was among these. A search of twice the effort from another seed, on 25 random pairs of this sort, ended over 0.1 eV lower for 8 of 129 structures and as much higher for 1 (by at most 1.2 eV, or 11% of that one's binding against free atoms). It found 6 forms that the first hadn't, and missed 3. With a denser mesh (and a metal one layer thicker) or a wider sheet, the binding per atom of 12 clusters of four against free atoms moved by at most 0.09 eV (2%). Heaped less flat moved by at most 0.11 eV (10% of its mean size), but for one case whose new search missed the lowest heap, by 2.0 eV.", "doubts": ["Some of these results are doubtful; see the notes after them."], "energies_eV": {"heaped less flat, for the whole cluster (positive if flat is lower)": {"r²SCAN+rVV10": 1.15, "PBEsol": 1.45, "rev-vdW-DF2": 1.51, "HSE06+D3(BJ)": 1.26}, "binding per atom, against lone adatoms": {"r²SCAN+rVV10": 0.08, "PBEsol": -0.08, "rev-vdW-DF2": -0.11, "HSE06+D3(BJ)": 0.13}, "binding of the last atom, against a lone adatom": {"r²SCAN+rVV10": 0.15, "PBEsol": -0.17, "rev-vdW-DF2": -0.21, "HSE06+D3(BJ)": 0.26}, "binding per atom, against free atoms": {"r²SCAN+rVV10": 2.4, "PBEsol": 2.84, "rev-vdW-DF2": 2.76, "HSE06+D3(BJ)": 2.43}}, "agreement_on_the_sign": {"heaped less flat, for the whole cluster (positive if flat is lower)": "all 4 methods agree", "binding per atom, against lone adatoms": "the methods disagree"}, "structures_in_r²SCAN+rVV10": {"surface_cell_ang": [[14.62, 0.0], [7.31, 12.66]], "flat": {"shape": "a line", "raised_atoms": 0, "distances_between_neighbours_ang": [3.21], "each_atom's_nearest_in_the_slab_ang": ["S 2.51, S 2.74", "S 2.52, S 2.65"], "heights_over_the_clean_slab's_highest_atom_but_H_ang": [1.88, 1.88], "largest_move_of_a_slab_atom_but_H_ang": 0.3, "bader_charge_e": 1.39, "atoms'_Hirshfeld_moments_muB": [0.0, 0.0], "moment_of_the_cell_muB": 0.0, "work_function_eV": 4.49, "binding_within_the_cluster_lifted_off_and_frozen_eV": 2.03, "binding_of_that_frozen_cluster_to_the_slab_eV": 2.76, "distance_to_its_periodic_image_ang": 11.4, "atoms_from_its_middle_ang": ["Sn -1.60 0.17 0.00", "Sn 1.60 -0.17 0.00"], "nearest_slab_atoms_ang": ["S -1.03 1.57 -2.00", "S 0.85 -1.66 -1.90", "S 2.56 1.52 -1.80", "S -2.75 -1.50 -1.83"]}, "heaped": {"shape": "a line", "raised_atoms": 1, "distances_between_neighbours_ang": [2.79], "each_atom's_nearest_in_the_slab_ang": ["S 4.87", "S 2.66, S 2.66, S 2.67"], "heights_over_the_clean_slab's_highest_atom_but_H_ang": [4.46, 1.68], "largest_move_of_a_slab_atom_but_H_ang": 0.08, "bader_charge_e": 0.82, "atoms'_Hirshfeld_moments_muB": [1.4, 0.4], "moment_of_the_cell_muB": 2.0, "highest_filled_and_lowest_empty_level_on_the_mesh_from_the_vacuum_eV": [-4.84, -4.66], "binding_within_the_cluster_lifted_off_and_frozen_eV": 2.55, "binding_of_that_frozen_cluster_to_the_slab_eV": 1.1, "distance_to_its_periodic_image_ang": 14.6, "atoms_from_its_middle_ang": ["Sn 0.01 -0.06 1.39", "Sn -0.01 0.06 -1.39"], "nearest_slab_atoms_ang": ["S 1.80 -0.97 -3.05", "S -1.82 -0.97 -3.05", "S -0.01 2.16 -3.04"]}}, "states_in_HSE06+D3(BJ)": {"flat": {"moment_of_the_cell_muB": -0.5, "work_function_eV": 4.37}, "heaped": {"moment_of_the_cell_muB": 2.0, "highest_filled_and_lowest_empty_level_on_the_mesh_from_the_vacuum_eV": [-4.82, -4.48]}, "clean slab": {"band_edges_from_the_vacuum_on_a_3x3_mesh_through_Gamma_eV": [-7.41, -4.94]}, "D3's_part_of_heaped_less_flat_which_can_jump_with_coordination_eV": 0.33}, "lone_adatom": {"binding_against_the_free_atom_eV": {"r²SCAN+rVV10": 2.32, "PBEsol": 2.93, "rev-vdW-DF2": 2.87, "HSE06+D3(BJ)": 2.3}, "in_r²SCAN+rVV10": {"each_atom's_nearest_in_the_slab_ang": ["S 2.61, S 2.61, S 2.62"], "heights_over_the_clean_slab's_highest_atom_but_H_ang": [1.66], "largest_move_of_a_slab_atom_but_H_ang": 0.1, "bader_charge_e": 1.0, "atoms'_Hirshfeld_moments_muB": [0.0], "moment_of_the_cell_muB": 0.0, "highest_filled_and_lowest_empty_level_on_the_mesh_from_the_vacuum_eV": [-4.79, -4.74]}}, "free_atom's_unpaired_electrons": {"r²SCAN+rVV10": 2.0, "PBEsol": 2.0, "rev-vdW-DF2": 2.0, "HSE06+D3(BJ)": 2.0}, "clean_slab_in_r²SCAN+rVV10": {"band_edges_from_the_vacuum_on_a_3x3_mesh_through_Gamma_eV": [-7.12, -5.16]}, "notes_on_the_results": {"doubts": ["The program questioned the state or energy of the free atom in PBEsol (fractionally_occupied_shell) and the free atom in rev-vdW-DF2 (fractionally_occupied_shell)."]}, "run_times": ["relaxations with a learned potential, and not DFT, 5 runs (49 to 50 atoms): 1 to 7 s each on one shared H100.", "search for a cluster's structures on the learned potential PET-MAD-S v1.6.0, 2 runs (49 to 50 atoms): 53 to 173 s each on 8 vCPUs (AMD EPYC, Intel Xeon).", "search for a cluster's structures on the learned potential PET-OMat-S v1.0.0, 2 runs (49 to 50 atoms): 94 to 154 s each on 8 vCPUs (AMD EPYC).", "r²SCAN+rVV10 points of a first look at a cluster, in the DFT code, 7 runs (49 to 50 atoms): 10 to 17 s each on one H100.", "r²SCAN+rVV10 points of a first look at a cluster (first steps chosen on PET-MAD-S v1.6.0, corrected to them), in the DFT code, 6 runs (49 to 50 atoms): 19 to 28 s each on one H100.", "r²SCAN+rVV10 points of a first look at a cluster (first steps chosen on PET-OMat-S v1.0.0, corrected to them), in the DFT code, 9 runs (49 to 50 atoms): 15 to 35 s each on one H100.", "r²SCAN+rVV10 points that relax a cluster (first steps chosen on PET-OMat-S v1.0.0, corrected to them), in the DFT code, 5 runs (49 to 50 atoms): 13 to 21 s each on one H100.", "r²SCAN+rVV10 points that relax a cluster, in the DFT code, 5 runs (49 to 50 atoms): 8 to 15 s each on one H100.", "r²SCAN+rVV10 points that relax a cluster (first steps chosen on PET-MAD-S v1.6.0, corrected to them), in the DFT code (50 atoms): 23 s on one H100.", "r²SCAN+rVV10 points that relax a cluster, with the search for lower states (first steps chosen on PET-OMat-S v1.0.0, corrected to them), in the DFT code, 3 runs (49 to 50 atoms): 22 to 29 s each on one H100.", "r²SCAN+rVV10 points that relax a cluster, with the search for lower states, in the DFT code (50 atoms): 24 s on one H100.", "PBEsol points that relax a cluster, with the search for lower states (first steps chosen on PET-OMat-S v1.0.0, corrected to them), in the DFT code, 3 runs (49 to 50 atoms): 19 to 25 s each on one H100.", "rev-vdW-DF2 points that relax a cluster, with the search for lower states (first steps chosen on PET-OMat-S v1.0.0, corrected to them), in the DFT code, 3 runs (49 to 50 atoms): 20 to 24 s each on one H100.", "HSE06+D3(BJ) single point of a cluster on its slab, with the search for lower states, in the DFT code, 3 runs (49 to 50 atoms): 27 to 48 s each on one H100.", "r²SCAN+rVV10 single points of a cluster lifted off its slab, with the search for lower states, in the DFT code, 2 runs (2 atoms): 9 to 11 s each on one H100.", "r²SCAN+rVV10 scan of a sheet's lattice constant in the DFT code (3 atoms): 14 s on 8 vCPUs (AMD EPYC).", "r²SCAN+rVV10 relaxation of a clean slab (48 atoms): 75 s on 16 vCPUs (AMD EPYC).", "test of whether clusters break a slab's bonds, on the learned potential PET-MAD-S v1.6.0 (52 atoms): 72 s on 4 vCPUs (Intel Xeon).", "test of whether clusters break a slab's bonds, on the learned potential PET-OMat-S v1.0.0 (52 atoms): 35 s on 4 vCPUs (Intel Xeon).", "drawing of a cluster's random starts, 14 runs (49 to 54 atoms): 2 to 5 s each on 4 vCPUs (AMD EPYC, Intel Xeon).", "PBEsol scan of a sheet's lattice constant in the DFT code (3 atoms): 15 s on 8 vCPUs (AMD EPYC).", "PBEsol relaxation of a clean slab, 2 runs (48 atoms): 13 to 287 s each on 16 vCPUs (AMD EPYC, Intel Xeon).", "rev-vdW-DF2 scan of a sheet's lattice constant in the DFT code (3 atoms): 21 s on 8 vCPUs (AMD EPYC).", "rev-vdW-DF2 relaxation of a clean slab, 2 runs (48 atoms): 18 to 114 s each on 16 vCPUs (AMD EPYC, Intel Xeon 6975P-C).", "r²SCAN+rVV10 single point of a clean slab, with the search for lower states, in the DFT code (48 atoms): 62 s on 16 vCPUs (AMD EPYC).", "r²SCAN+rVV10 states of a free atom in the DFT code (1 atoms): 148 s on 8 vCPUs (AMD EPYC).", "r²SCAN+rVV10 single point of a clean slab, for its band edges, in the DFT code (48 atoms): 9 s on one H200.", "PBEsol single point of a clean slab, with the search for lower states, in the DFT code (48 atoms): 36 s on 16 vCPUs (AMD EPYC).", "PBEsol states of a free atom in the DFT code (1 atoms): 70 s on 8 vCPUs (AMD EPYC).", "rev-vdW-DF2 single point of a clean slab, with the search for lower states, in the DFT code (48 atoms): 49 s on 16 vCPUs (AMD EPYC).", "rev-vdW-DF2 states of a free atom in the DFT code (1 atoms): 54 s on 8 vCPUs (AMD EPYC).", "HSE06+D3(BJ) single point of a clean slab, with the search for lower states, in the DFT code (48 atoms): 22 s on one H200.", "HSE06+D3(BJ) states of a free atom in the DFT code (1 atoms): 107 s on 8 vCPUs (AMD EPYC).", "HSE06+D3(BJ) single point of a clean slab, for its band edges, in the DFT code (48 atoms): 7 s on one H200."]}